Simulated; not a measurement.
{"series": "Local modes of Ti_Si–H_i in 4H-SiC, by charge", "what_changes": "the charge", "about": "These values are gathered from the members' own records, and the series may have further members that aren't given here. A pair of members is compared in the methods that have both. The methods disagree on it if two put it in opposite orders, each by more than any stated margin, and it's otherwise too close to tell if one is within that margin. Signs are counted likewise. A percentage is null where the mean size is within the margin. Agreement between methods doesn't show that they're right.", "quantities": [{"quantity": "the harmonic wavenumber of the highest local vibrational mode of the defect's light atoms and their neighbours, in cm⁻¹", "methods_and_checks": ["Plane-wave PAW DFT in VASP, by finite displacements, in cells of 64 to 224 sites. Each method relaxes the defect itself, on one fixed lattice. A mode counts as local only outside the host's phonon bands, so a defect with none may still vibrate faster than one whose mode lies in a gap between them. Another method's value is for the mode that is highest in r²SCAN, though it may not be that method's own highest. It's r²SCAN's value times their ratio, which may be from a smaller cell or fewer k-points. A small v is a vacancy. For modes of H, r²SCAN passed a check against 43 measured lines, mostly stretches, in Si, Ge, III–V and II–VI compounds and oxides. Taking the anharmonic fundamental where one is given, it was 3.3% off on average and 12% at worst, and its changes between defects in one host were 15% off, with the right sign in all 61 that were over 3%. Ten of those stretches have only a harmonic value, which was 5% too high on average. With the same anharmonic shifts, HSE06 was about 4% off (mostly too high), PBEsol 6% (mostly too low) and RPBE 3%."], "members": [{"member": "-1", "note": "In r²SCAN it lies 80% above the host's phonon bands. The light atom with the largest share is H (98%), which is nearest to Ti at 1.75 Å and Si at 1.85 Å.", "r²SCAN": 1721.0, "HSE06": 1744.0, "PBEsol": 1668.0, "RPBE": 1677.0}, {"member": "+1", "note": "In r²SCAN it lies 241% above the host's phonon bands. The light atom with the largest share is H (94%), which is nearest to C at 1.08 Å and Ti at 1.87 Å.", "r²SCAN": 3257.0, "HSE06": 3258.0, "PBEsol": 3002.0, "RPBE": 3104.0}], "agreement": {"margin": 10.0, "all methods": {"on_each_member's_sign": {"agree": 2, "disagree": 0}, "on_each_pair's_order": {"agree": 1, "disagree": 0}}, "HSE06 against r²SCAN": {"on_each_member's_sign": {"agree": 2, "disagree": 0}, "on_each_pair's_order": {"agree": 1, "disagree": 0}, "mean_difference": 12.0, "mean_absolute_difference_as_percent_of_the_mean_size": 0.5, "mean_absolute_difference_in_changes_between_members_as_percent_of_their_mean_size": 1.4}, "PBEsol against r²SCAN": {"on_each_member's_sign": {"agree": 2, "disagree": 0}, "on_each_pair's_order": {"agree": 1, "disagree": 0}, "mean_difference": -154.0, "mean_absolute_difference_as_percent_of_the_mean_size": 6.2, "mean_absolute_difference_in_changes_between_members_as_percent_of_their_mean_size": 13.2}, "RPBE against r²SCAN": {"on_each_member's_sign": {"agree": 2, "disagree": 0}, "on_each_pair's_order": {"agree": 1, "disagree": 0}, "mean_difference": -98.5, "mean_absolute_difference_as_percent_of_the_mean_size": 4.0, "mean_absolute_difference_in_changes_between_members_as_percent_of_their_mean_size": 7.1}}}]}